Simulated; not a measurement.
{"reaction": "MoF6 + BCl3 → MoClF5 + BCl2F", "what": "Exchange of ligands in the gas: F on Mo changes places with Cl on the B of BCl3.", "about": "One reaction of two uncharged molecules in the gas. The first is a precursor for atomic layer or chemical vapour deposition, a fragment of one or the product of its earlier exchanges, and the other a co-reactant, etchant, by-product or radical that it may meet. Such reactions run where doses overlap, and are only analogues of those on a surface. The reaction was listed by rule, so the same pair may react faster in another way, and its molecules may never have been made. Each is taken as a monomer, though some, such as BH3 and many of Al's, dimerise. Formulas show which atoms are joined, and no multiple bonds.", "method": {"program": "PySCF 2.15.1, in Gaussian basis sets with density fitting. Elements beyond Kr have scalar-relativistic core potentials, and lighter ones no relativity.", "search": "The learned potential OrbMol-v2 searched each molecule's shapes, conformers and spins. It sought the path from random guesses with the bonds half made, and by drawing the free molecules together, and followed each saddle down on both sides. Isomers of one complex are taken to interconvert freely.", "structures": "The lowest few forms of each molecule and the lowest path's saddles were relaxed in ωB97X-D3(BJ), in def2-TZVP with def2-SVP on C and H. So were that path's intermediates, and the reactants' complex and the deepest one where the potential binds them by over 34 kJ/mol, in one whole spin. That functional also gave the harmonic vibrations (by finite differences), the dipoles, the Mayer bond orders and the Hirshfeld charges, whose free atoms are spherical, spin-restricted Hartree–Fock ones.", "energies": "Single points on those structures in def2-TZVPD, with no counterpoise correction. ωB97M-V is the main method, and each molecule has the spin that is lowest in it. Open shells are unrestricted, and so is a singlet saddle, pair's complex or molecule with a partly filled d shell, where ωB97X-D3(BJ) finds that lower. Those states were tested for stability only in that functional, from which the others start. The d⁰ molecules of Cr, Ru and Os were tested too, unless a doubt says otherwise, but are taken as open shells only where all four functionals prefer that by 8 kJ/mol or more, since exact exchange favours it. Other singlet molecules are restricted and untested. r²SCAN has no exact exchange, and usually puts barriers too low. Spin–orbit coupling is left out, but for the levels of free O, OH and halogen atoms, which are from separate first-order PBE0 runs in our DFT code.", "CCSD(T)": "On restricted Hartree–Fock orbitals with a frozen core, in def2-TZVPP, plus MP2's change on going to def2-QZVPP. It isn't extrapolated to a complete basis. Transition metals' outer s and p shells, and the d shells of Ga to Br and In to I, are correlated in these valence bases with no counterpoise correction, which overbinds their saddles and complexes (by up to 26 kJ/mol, or 39%, in a few tests in MP2).", "thermal_terms": "Ideal gases at 1 bar, of rigid rotors with unscaled harmonic vibrations, each in one conformer. The entropy of modes under about 100 cm⁻¹ is damped by Grimme's formula. All the methods share these terms.", "rates": "Transition-state theory from the free reactants over each saddle, with Eckart's tunnelling. That is in series with their meeting, as hard spheres 5 Å across, and with the products' parting, by detailed balance with such a meeting (or for a single product, with its falling apart at kT/h). They're forward rates, in the limit of high pressure, with any complex in a steady state. An error of 10 kJ/mol changes one eightfold at 300 °C. The shared entropies' error can be tenfold too, and isn't in the spread."}, "known_errors": ["Against measurements on small molecules, ωB97M-V missed three of our five marks. Its reaction enthalpies are off by 7 kJ/mol on average (8%) in 27 cases with no transition metal, which passed, and by 20 (24%) in 14 with one, which missed. Its 16 rates of abstraction are off threefold on average, which passed. Its 12 other rates are off twentyfold, and their changes between like cases by 106%, which missed. The worst are its only two of transition metals: Ti(NMe2)4 with NH3 is ten million times too slow, for no known reason, and Fe(CO)4 with H2, which changes spin, 20,000 times too fast. Its 20 activation energies are off by 7 kJ/mol (42%), which missed. In that order CCSD(T), which lacks that Ti case, is off by 6%, 16%, elevenfold, eightfold and 21%. Four more cases have no calculated rate. Nearly all the rates are of silanes and germanes, and none is of Mo, W, Ru, Rh or Ir, nor of an exchange between centres, a silylation, an addition to an oxo or a transfer of O.", "In 47 random cases with a rate, most of them small, a separate search from other random starts gave one over ten times higher in 1 (2%), by 300,000 times, and over ten times lower in 2.", "DFT refines only the potential's lowest saddle for a stage, unless that fails. "], "molecules": {"MoF6": {"spin": "singlet", "reacting_bonds": ["Mo–F 1.82 Å, order 0.97"], "charges_e": ["Mo +1.15"], "dipole_D": 0.0, "symmetry_number": 24}, "BCl3": {"spin": "singlet", "reacting_bonds": ["B–Cl 1.74 Å, order 1.33"], "charges_e": ["B +0.16"], "dipole_D": 0.0, "symmetry_number": 6}, "MoClF5": {"spin": "singlet", "reacting_bonds": ["Mo–Cl 2.24 Å, order 1.19"], "charges_e": ["Mo +1.06"], "dipole_D": 0.99, "symmetry_number": 4}, "BCl2F": {"spin": "singlet", "reacting_bonds": ["B–F 1.32 Å, order 1.27"], "charges_e": ["B +0.25"], "dipole_D": 0.28, "symmetry_number": 2}}, "reaction_enthalpy_at_298_K_kJ_mol": {"ωB97M-V": -27.0, "PW6B95-D3(BJ)": -37.6, "PBE0-D3(BJ)": -32.5, "r²SCAN-D4": -32.4, "CCSD(T)": -34.5, "range": "10.6 kJ/mol, 32% of their mean size", "signs": "agree"}, "of_which_zero_point_kJ_mol": 1.0, "reaction_entropy_at_298_K_J_mol_K": 23.1, "ωB97M-V_reaction_free_energy_at_1_bar_kJ_mol": {"100 °C": -35.5, "200 °C": -37.7, "300 °C": -39.9, "400 °C": -42.0}, "paths": [{"whole_spin": "singlet", "tries": 192, "path": "The lowest found. A lower one may exist.", "stages": [{"saddle_between": "the reactants' complex and an intermediate with both the old and the new bonds, by descents in DFT", "imaginary_mode_cm-1": "241i", "enthalpy_over_the_free_reactants_at_298_K_kJ_mol": {"ωB97M-V": 62.6, "PW6B95-D3(BJ)": 63.1, "PBE0-D3(BJ)": 68.6, "r²SCAN-D4": 61.6, "CCSD(T)": 67.7, "range": "7.0 kJ/mol, 11% of their mean size", "signs": "agree"}, "of_which_zero_point_kJ_mol": 3.4, "entropy_at_298_K_J_mol_K": -157.1, "parting": ["Mo–F 1.95 Å, order 0.62", "B–Cl 1.82 Å, order 1.01"], "forming": ["Mo–Cl 2.87 Å, order 0.45", "B–F 1.90 Å, order 0.30"], "charge_on_the_first_reactants_atoms_e": 0.05, "structure_Å": "Mo 0.00 0.00 0.00; F -1.41 -0.10 -1.34; F -0.71 -1.65 0.29; F 1.00 -0.84 -1.25; F 1.53 0.95 0.23; F -1.03 1.40 0.50; F 0.29 -0.26 1.78; Cl -2.80 2.06 -2.50; B -1.33 1.15 -2.76; Cl -1.17 0.08 -4.13; Cl 0.21 1.90 -2.13"}, {"saddle_between": "an intermediate with both the old and the new bonds and the products' complex, by descents in DFT", "imaginary_mode_cm-1": "144i", "enthalpy_over_the_free_reactants_at_298_K_kJ_mol": {"ωB97M-V": 36.9, "PW6B95-D3(BJ)": 33.6, "PBE0-D3(BJ)": 40.8, "r²SCAN-D4": 35.1, "CCSD(T)": 39.0, "range": "7.2 kJ/mol, 19% of their mean size", "signs": "agree"}, "of_which_zero_point_kJ_mol": 4.7, "entropy_at_298_K_J_mol_K": -162.8, "parting": ["Mo–F 2.33 Å, order 0.27", "B–Cl 2.15 Å, order 0.54"], "forming": ["Mo–Cl 2.45 Å, order 0.85", "B–F 1.42 Å, order 0.85"], "charge_on_the_first_reactants_atoms_e": 0.1, "structure_Å": "Mo 0.00 0.00 0.00; F -1.77 0.38 -0.06; F -1.18 -1.94 -0.54; F 0.15 -0.17 -1.79; F 0.08 1.79 -0.29; F -0.45 -0.71 1.61; F 1.53 0.49 0.86; Cl 1.41 -1.99 -0.16; B -0.36 -3.09 -0.69; Cl -0.59 -4.29 0.58; Cl -0.15 -3.61 -2.36"}], "lowest_complexes_found": [{"what": "an intermediate with both the old and the new bonds", "enthalpy_over_the_free_reactants_at_298_K_kJ_mol": {"ωB97M-V": 39.1, "PW6B95-D3(BJ)": 37.0, "PBE0-D3(BJ)": 43.0, "r²SCAN-D4": 37.9, "range": "6.0 kJ/mol, 15% of their mean size", "signs": "agree"}, "entropy_at_298_K_J_mol_K": -155.5, "parting": ["Mo–F 2.23 Å, order 0.32", "B–Cl 2.01 Å, order 0.68"], "forming": ["Mo–Cl 2.50 Å, order 0.78", "B–F 1.45 Å, order 0.77"], "charge_on_the_first_reactants_atoms_e": 0.12}]}], "rates": {"°C": [100, 200, 300, 400], "log10_rate_constant_cm3_per_molecule_and_s": {"ωB97M-V": [-23.4, -21.5, -20.2, -19.2], "PW6B95-D3(BJ)": [-23.5, -21.5, -20.2, -19.3], "PBE0-D3(BJ)": [-24.3, -22.2, -20.7, -19.7], "r²SCAN-D4": [-23.3, -21.4, -20.1, -19.2], "CCSD(T)": [-24.2, -22.1, -20.6, -19.6], "range": [1.0, 0.8, 0.6, 0.5]}, "ωB97M-V_log10_chance_per_collision": [-13.9, -11.9, -10.7, -9.8], "ωB97M-V_limited_at_300_°C_by": "a saddle", "ωB97M-V_tunnelling_factor_at_the_highest_saddle": [1.0, 1.0, 1.0, 1.0]}, "run_times": ["search over shapes, conformers and spins, with the learned potential OrbMol-v2, 4 runs (4 to 7 atoms): 11 to 26 s each on 4 vCPUs (AMD EPYC).", "ωB97X-D3(BJ) relaxations and vibrations, and single points in four functionals, in PySCF, 2 runs (7 atoms): 222 to 398 s each on 8 vCPUs (AMD EPYC, Intel Xeon).", "ωB97X-D3(BJ) relaxations and vibrations, and single points in four functionals, in PySCF, 2 runs (4 atoms): 60 to 66 s each on 4 vCPUs (AMD EPYC).", "search for a reaction's path, with the learned potential OrbMol-v2, 2 runs (11 atoms): 257 to 360 s each on 16 vCPUs (AMD EPYC).", "ωB97X-D3(BJ) saddle search and vibrations, and single points in four functionals, in PySCF, 2 runs (11 atoms): 2,587 to 3,301 s each on 16 vCPUs (AMD EPYC).", "ωB97X-D3(BJ) relaxation of a complex, its vibrations, and single points in four functionals, in PySCF (11 atoms): 1,269 s on 16 vCPUs (Intel Xeon).", "CCSD(T) in a triple-zeta basis, and MP2 in that and a quadruple-zeta one, in PySCF, 2 runs (11 atoms): 5,941 to 6,844 s each on 32 vCPUs (AMD EPYC, Intel Xeon).", "CCSD(T) in a triple-zeta basis, and MP2 in that and a quadruple-zeta one, in PySCF, 2 runs (7 atoms): 585 to 685 s each on 16 vCPUs (AMD EPYC).", "CCSD(T) in a triple-zeta basis, and MP2 in that and a quadruple-zeta one, in PySCF, 2 runs (4 atoms): 59 to 63 s each on 4 vCPUs (AMD EPYC)."]}